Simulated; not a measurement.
{"property": "structure and energy of a dislocation's core", "host": "CdTe", "host_structure": "zinc-blende", "dislocation": "perfect screw dislocation", "burgers_vector": "1/2⟨110⟩, 4.64 Å long", "line": "⟨110⟩", "form": "shuffle set, in the middle of a six-membered ring (rings as seen along the line)", "series": "The perfect screw dislocation by host and by form, and the dislocations of CdTe.", "cell": "A periodic cell of 288 atoms, 9.3 Å long along the line, has two straight dislocations of opposite sign. Each lies 23 Å from the nearest other, and the cell was strained to cancel its mean stress, except along the line. They were begun undissociated, and the cell is too small for widely split partials.", "method": "Plane-wave PAW DFT, at 0 K, with no vibrations or spin–orbit coupling. Every run has a cutoff of 330 eV (the middle of its fade, and below the program's default for many elements), with the DFT code's larger frozen core for Cd and Te, and Gaussian smearing of 0.01 eV. r²SCAN relaxed the structures, at its own lattice. The values in HSE06 and a dielectric-dependent r²SCAN hybrid (13.3% exact exchange, which is 1/ε∞ in r²SCAN) are single points on those. Each supercell's energy follows the DFT code's search for lower electronic states, magnetic ones included. Forces are under 0.005 eV/Å on a 1×1×2 k-mesh that is shifted by a quarter step. The final energies and bands are on Γ-centred meshes, of 1×1×6 in r²SCAN, and 1×1×4 in HSE06 and the dielectric-dependent r²SCAN hybrid.", "search": "Classical potentials, fitted to other crystals of this sort or to this one, relaxed 7580 starts from elasticity, some after heating. DFT relaxed 2 of their low or well-known forms. The learned potential PET-MAD then relaxed 320 random leaps from the lowest, and DFT relaxed 1 of its other forms. Only neutral, stoichiometric cells of this period were tried.", "definition": "Energies are for each Å of one dislocation, as the mean of the two. The excess is over the same atoms in the perfect crystal, and depends on this cell. The core's energy is that less the array's anisotropic elastic energy, such that a lone dipole of width d along x has 2 E_core + 2 K ln(d/b). So it depends on the choice of b as the core's radius. The excess volume is the cell's over the crystal's for the same atoms, at the crystal's length along the line. Forms are compared by the core's energy, with r²SCAN's elastic energies in every method.", "known_errors": "This kind of calculation missed its check against measurements. Only 4 of 11 HSE06 level depths were within a factor of 1.5 (median error 61%), and those of partials in CdTe, ZnSe and GaN, which charge each other in these cells, were 680–850% too deep. r²SCAN matched 9 of 11 imaged forms, no better than guessing, missing AlN's edge and GaN's mixed core. Two spacings in CdTe were 1% and 11% too wide. Energies and bond lengths are unchecked. For the lowest forms of 12 partials and Lomer dislocations, a cell with 1.8 times the atoms changed the core's energy by 0.005 eV/Å (2%) on average, and the array's HSE06 gap by 0.05 eV (5%). Split and metallic cores can change several times as much. In 19 random cases, twice as many leaps from another seed found a lower form twice, by up to 0.015 eV/Å (4%), and once missed the first search's, by 0.07 eV/Å (12%). In 58 tests of r²SCAN, PBEsol and RPBE on small cells, these settings gave forces within 0.5% of those at 600 eV with the default cores.", "excess_energy_eV_per_ang": {"r²SCAN": 0.35, "HSE06": 0.371, "dielectric-dependent r²SCAN hybrid": 0.369}, "agreement": "They span 0.021 eV/Å, or 6% of their mean size.", "in_r²SCAN": {"core_energy_eV_per_ang": 0.193, "elastic_energy_eV_per_ang": 0.156, "prefactor_K_eV_per_ang": 0.138, "excess_volume_ang3_per_ang": -1.1, "crystal": {"lattice_ang": {"a": 6.558}, "stiffness_GPa": {"C11": 52, "C12": 35, "C44": 20}}}, "forms": {"energy_over_r²SCAN's_lowest_form_eV_per_ang": {"shuffle set, in the middle of a six-membered ring (rings as seen along the line)": {"r²SCAN": 0.0, "HSE06": 0.0, "dielectric-dependent r²SCAN hybrid": 0.0}, "another bonding, which relaxed from the start 'glide set, reconstructed with a double period'": {"r²SCAN": 0.01, "HSE06": 0.002, "dielectric-dependent r²SCAN hybrid": 0.009}}, "agreement": "No method puts another form more than 0.005 eV/Å below r²SCAN's lowest."}, "Kohn_Sham_levels": {"about": "In eV above the perfect crystal's valence edge, as the potential at the atoms farthest from the cores places it, and at the mesh's k-points. They include the shifts from the array's strain. Where has_gap is false, bands overlap or are partly filled. bands has up to four filled and four empty ones that reach into the gap (in a magnetic cell each is one spin's), each as its lowest and highest level, its filling, and at its end nearest mid-gap its shares within 2.3 bonds of each core (where an even spread gives 0.11).", "r²SCAN": {"crystal's_gap": 1.17, "highest_filled_level": 0.12, "lowest_empty_level": 1.07, "has_gap": true}, "HSE06": {"crystal's_gap": 1.52, "highest_filled_level": 0.12, "lowest_empty_level": 1.41, "has_gap": true, "bands": [[-0.15, 0.07, 1.0, 0.15, 0.15], [-0.15, 0.12, 1.0, 0.12, 0.12], [1.41, 2.64, 0.0, 0.15, 0.15]]}, "dielectric-dependent r²SCAN hybrid": {"crystal's_gap": 1.82, "highest_filled_level": 0.13, "lowest_empty_level": 1.7, "has_gap": true}}, "structure_in_r²SCAN": {"about": "z is along the line, and y normal to {111}. The atoms nearest to a core are given as element, x, y and z in Å from its middle, and Löwdin charge in e (less the cell's mean). Atoms count as bonded within 1.2 times the crystal's bond, and like ones that share no unlike neighbour within 1.22 times their covalent radii's sum and 1.4 bonds (1.5 if both lack a neighbour).", "cell_ang": [[24.47, -22.64, 2.32], [23.79, 22.64, -2.32], [0.0, 0.0, 9.27]], "one of the two cores": {"period_ang": 4.64, "in_9.27_ang_of_line": {"rings_of_3_4_5_or_7_atoms": {}, "atoms_without_their_four_usual_neighbours": {}}, "shortest_and_longest_bonds_ang": {"Cd–Te": [2.8, 3.01]}, "least_and_greatest_bond_angle_deg": [89, 134], "least_and_greatest_Voronoi_volume_percent_over_the_crystal's": [-2.9, 0.7], "atoms": ["Cd 1.35 -0.92 6.47 1.06", "Cd 1.35 -0.92 1.83 1.06", "Te 1.20 1.73 3.11 -1.08", "Te 1.20 1.73 7.74 -1.08", "Te -1.17 -1.75 5.23 -1.07", "Te -1.17 -1.75 0.60 -1.07", "Cd -2.65 -0.80 2.78 1.07", "Cd -2.65 -0.80 7.42 1.07", "Cd -0.19 2.79 0.92 1.07", "Cd -0.19 2.79 5.55 1.07", "Te 2.77 -1.92 4.15 -1.05", "Te 2.77 -1.92 8.78 -1.05", "Te -2.81 1.94 1.81 -1.11", "Te -2.81 1.94 6.45 -1.11", "Cd 3.85 2.75 7.46 1.08", "Cd 3.85 2.75 2.82 1.08", "Cd -1.19 -4.58 5.55 1.08", "Cd -1.19 -4.59 0.92 1.08", "Cd -4.18 2.91 4.13 1.08", "Cd -4.18 2.92 8.76 1.08"]}}, "run_times": ["r²SCAN relaxations of a clean dipole's atoms and cell, in the DFT code, 2 runs (288 atoms): 45 to 49 s each on one H200.", "r²SCAN single point of a clean dipole, with a search for lower electronic states, in the DFT code (288 atoms): 37 s on one H200.", "HSE06 single point of a clean dipole, with a search for lower electronic states, in the DFT code (288 atoms): 74 s on one H100.", "dielectric-dependent r²SCAN hybrid single point of a clean dipole, with a search for lower electronic states, in the DFT code (288 atoms): 93 s on one H100.", "a search for other forms of the cores, with the learned potential PET-MAD, 2 runs (288 atoms): 324 to 330 s each on 16 vCPUs (Intel Xeon).", "r²SCAN single point of the perfect supercell, with a search for lower electronic states, in the DFT code (288 atoms): 30 s on one H200.", "HSE06 single point of the perfect supercell, with a search for lower electronic states, in the DFT code (288 atoms): 41 s on one H200.", "dielectric-dependent r²SCAN hybrid single point of the perfect supercell, with a search for lower electronic states, in the DFT code (288 atoms): 60 s on one H200."]}